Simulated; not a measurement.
{"property": "how strain changes a point defect's energies", "host": "silicon", "formula": "Si", "defect": "an interstitial Zn", "symbol": "Zn_i", "method": "Plane-wave PAW DFT, in a supercell of 256 sites with one k-point away from Γ, Gaussian smearing of 0.01 eV and no symmetry, at 0 K and without vibrations, dispersion or spin–orbit coupling. Each charge starts from its own lowest site, structure and spin, which a search of many sites, rebonded shapes and random moves had found in r²SCAN and HSE06, without strain. HSE06 relaxed the atoms to 0.005 eV/Å without strain, and to 0.01 at each strain of the series. DD-r²SCAN and r²SCAN each moved the atoms again, without strain. Each method has its own lattice and elastic constants, and its cutoff's middle is 390 eV in HSE06, 450 eV in DD-r²SCAN and 450 eV in r²SCAN. DD-r²SCAN is a dielectric-dependent global hybrid on r²SCAN, whose 8.5% of exact exchange is the inverse of r²SCAN's optical permittivity. G₀W₀ gives only the slope of the host's gap, on r²SCAN's orbitals and lattice and among 6×6×6 k-points, and warned that its gap or screening isn't converged. Each relaxed cell was searched for lower electronic states, with an open shell's net spin held. A strained one starts from the unstrained structure and magnetic order, so another form may come lower under strain. Dipoles come from the stress less the perfect supercell's, averaged over the defect's own symmetry. Charged formation energies have Kumagai and Oba's correction, with r²SCAN's static permittivity and its slope in the strain. Their dipoles take the band edge's own slope, in place of the program's estimated offset.", "known_error": "Against measurements, and as a share of their mean size, HSE06 missed the volumes of 12 dopants in Si, Ge, GaAs and diamond by 20% on average, the pressure shifts of 16 levels in Si, Ge, GaAs and InP by 19%, and the traceless dipoles of 6 defects in Si and diamond by 26%, with every clear sign right. Most of those levels' shifts are largely the band's own. No other host was checked, and so no oxide or nitride.", "definitions": "Strain and stress are positive in tension. The conventional cell's a lies along x and its b in the plane of x and y, and tensors are listed as xx, yy, zz, yz, xz and xy. The elastic dipole is minus the formation energy's slope in the strain, with the atoms' chemical potentials fixed. The relaxation volume is that energy's slope in the pressure, where 1 Å³ is 6.24 meV/GPa. It's the crystal's change of volume at a fixed number of sites. An atom's listed neighbours are only its nearest, and may leave out bonds that are over about a tenth longer. A charged defect's values depend on where its electrons go, and have the Fermi level tied to the valence band's top unless they name the conduction band. Where a strain splits either edge, dipoles and slopes take its mean, while the series takes the highest valence state and the lowest conduction one. Under biaxial strain the crystal is a film on the named plane with a free face, and under uniaxial stress a bar along the named direction with free sides, both by linear elasticity.", "notes": [], "host_crystal": {"space_group": "Fd-3m", "a_b_c_Å": {"HSE06": [5.439, 5.439, 5.439], "DD-r²SCAN": [5.438, 5.438, 5.438], "r²SCAN": [5.444, 5.444, 5.444]}, "volume_per_atom_Å3": {"HSE06": 20.11, "DD-r²SCAN": 20.1, "r²SCAN": 20.17}, "bulk_modulus_GPa": {"HSE06": 98, "DD-r²SCAN": 99, "r²SCAN": 97}, "elastic_constants_in_HSE06_GPa": {"C11": 169, "C12": 63, "C44": 81}, "band_gap_eV": {"HSE06": 1.14, "DD-r²SCAN": 1.13, "r²SCAN": 0.77}, "gap_under_pressure_meV_per_GPa": {"HSE06": -17.8, "DD-r²SCAN": -17.0, "r²SCAN": -17.7, "G₀W₀": -15.4}, "dipole_to_add_per_unit_charge_for_the_conduction_band_in_HSE06_eV": [-1.7, -1.7, -1.7, 0.0, 0.0, 0.0]}, "states": [{"charge": 2, "net_spin_μB": 0, "structure_in_HSE06": {"point_group_within_0.04_Å": "-43m", "in_words": "One Zn lies between the sites, with 4 Si at 2.47 Å and 6 Si at 2.77 Å.", "nearest_atoms_Å": ["Zn 0.00 0.00 0.00", "Si -1.42 1.43 1.42", "Si -1.43 -1.42 -1.43", "Si 1.43 1.43 -1.42", "Si 1.43 -1.42 1.43", "Si 0.00 -2.77 0.00", "Si 2.77 0.00 0.00", "Si -2.77 0.00 0.00", "Si 0.00 2.77 0.00", "Si 0.00 0.00 2.77", "Si 0.00 0.00 -2.77"]}, "Bader_charges_and_volumes_in_HSE06": "Zn +0.60 e and 11.9 Å³", "elastic_dipole_eV": {"HSE06": [6.8, 6.8, 6.8, 0.0, 0.0, 0.0], "DD-r²SCAN": [6.5, 6.5, 6.5, 0.0, 0.0, 0.0], "r²SCAN": [6.4, 6.4, 6.4, 0.0, 0.0, 0.0]}, "relaxation_volume_Å3": {"HSE06": 11.1, "DD-r²SCAN": 10.5, "r²SCAN": 10.6}, "relaxation_volume_with_the_Fermi_level_at_the_conduction_band_Å3": {"HSE06": 5.4, "DD-r²SCAN": 5.0, "r²SCAN": 4.9}, "slopes_of_the_formation_energy": {"meV_per_%_of_biaxial_strain": {"(0 0 1)": {"HSE06": -85, "DD-r²SCAN": -82, "r²SCAN": -81}}, "meV_per_%_of_strain_under_uniaxial_stress": {"[1 1 0]": {"HSE06": -40, "DD-r²SCAN": -38, "r²SCAN": -38}}}}, {"charge": 1, "net_spin_μB": 1, "structure_in_HSE06": {"point_group_within_0.04_Å": "-43m", "in_words": "One Zn lies between the sites, with 4 Si at 2.47 Å and 6 Si at 2.76 Å. The largest moments, in μB, are 0.17 on Zn.", "nearest_atoms_Å": ["Zn 0.00 0.00 0.00", "Si -1.42 -1.42 -1.42", "Si 1.42 -1.42 1.42", "Si 1.42 1.42 -1.42", "Si -1.42 1.42 1.42", "Si -2.76 0.00 0.00", "Si 0.00 0.00 2.76", "Si 0.00 -2.76 0.00", "Si 0.00 0.00 -2.76", "Si 2.76 0.00 0.00", "Si 0.00 2.76 0.00"]}, "Bader_charges_and_volumes_in_HSE06": "Zn +0.38 e and 12.7 Å³", "elastic_dipole_eV": {"HSE06": [6.7, 6.7, 6.7, 0.0, 0.0, 0.0], "DD-r²SCAN": [6.3, 6.3, 6.3, 0.0, 0.0, 0.0], "r²SCAN": [6.2, 6.2, 6.2, 0.0, 0.0, 0.0]}, "relaxation_volume_Å3": {"HSE06": 11.0, "DD-r²SCAN": 10.3, "r²SCAN": 10.2}, "relaxation_volume_with_the_Fermi_level_at_the_conduction_band_Å3": {"HSE06": 8.1, "DD-r²SCAN": 7.6, "r²SCAN": 7.4}, "slopes_of_the_formation_energy": {"meV_per_%_of_biaxial_strain": {"(0 0 1)": {"HSE06": -84, "DD-r²SCAN": -80, "r²SCAN": -78}}, "meV_per_%_of_strain_under_uniaxial_stress": {"[1 1 0]": {"HSE06": -39, "DD-r²SCAN": -38, "r²SCAN": -37}}}}, {"charge": 0, "net_spin_μB": 0, "structure_in_HSE06": {"point_group_within_0.04_Å": "-43m", "in_words": "One Zn lies between the sites, with 4 Si at 2.46 Å and 6 Si at 2.75 Å.", "nearest_atoms_Å": ["Zn 0.00 0.00 0.00", "Si -1.42 -1.42 -1.42", "Si 1.42 -1.42 1.42", "Si 1.42 1.42 -1.42", "Si -1.42 1.42 1.42", "Si -2.75 0.00 0.00", "Si 0.00 0.00 2.75", "Si 0.00 -2.75 0.00", "Si 0.00 0.00 -2.75", "Si 2.75 0.00 0.00", "Si 0.00 2.75 0.00"]}, "Bader_charges_and_volumes_in_HSE06": "Zn +0.19 e and 13.3 Å³", "elastic_dipole_eV": {"HSE06": [6.3, 6.3, 6.3, 0.0, 0.0, 0.0], "DD-r²SCAN": [5.9, 5.9, 5.9, 0.0, 0.0, 0.0], "r²SCAN": [5.6, 5.6, 5.6, 0.0, 0.0, 0.0]}, "relaxation_volume_Å3": {"HSE06": 10.3, "DD-r²SCAN": 9.6, "r²SCAN": 9.3}, "slopes_of_the_formation_energy": {"meV_per_%_of_biaxial_strain": {"(0 0 1)": {"HSE06": -79, "DD-r²SCAN": -75, "r²SCAN": -71}}, "meV_per_%_of_strain_under_uniaxial_stress": {"[1 1 0]": {"HSE06": -37, "DD-r²SCAN": -35, "r²SCAN": -33}}}}], "levels": [{"transition": "(+2/+1)", "above_the_valence_band_eV": {"HSE06": 0.31, "DD-r²SCAN": 0.23, "r²SCAN": 0.0}, "growth_of_its_distance_from_the_valence_band_meV_per_GPa": {"HSE06": -1, "DD-r²SCAN": -1, "r²SCAN": -2}, "growth_of_its_distance_from_the_conduction_band_meV_per_GPa": {"HSE06": -17, "DD-r²SCAN": -16, "r²SCAN": -15}}, {"transition": "(+1/0)", "above_the_valence_band_eV": {"HSE06": 0.71, "DD-r²SCAN": 0.63, "r²SCAN": 0.38}, "growth_of_its_distance_from_the_valence_band_meV_per_GPa": {"HSE06": -4, "DD-r²SCAN": -5, "r²SCAN": -5}, "growth_of_its_distance_from_the_conduction_band_meV_per_GPa": {"HSE06": -14, "DD-r²SCAN": -12, "r²SCAN": -12}}], "agreement_of_the_methods": "Each of the defect's volumes and slopes has 3 methods. Of the 14 that aren't close to zero, they agree on every sign, and their range is a median 9% of the largest size. They agree on the order of the charges' volumes.", "series_in_HSE06": {"hydrostatic_pressure": {"volume_change_%": [-1.5, 0.0, 1.5], "pressure_GPa": [1.52, 0.0, -1.42], "band_gap_eV": [1.109, 1.136, 1.162], "charge_+2": {"change_in_formation_energy_meV": [104, 0, -100], "the_same_at_the_conduction_band_meV": [50, 0, -48], "mean_distance_from_Zn_to_its_4_nearest_Si_Å": [2.458, 2.468, 2.477]}, "charge_+1": {"change_in_formation_energy_meV": [102, 0, -99], "the_same_at_the_conduction_band_meV": [75, 0, -73], "mean_distance_from_Zn_to_its_10_nearest_Si_Å": [2.63, 2.643, 2.655]}, "charge_0": {"change_in_formation_energy_meV": [95, 0, -94], "mean_distance_from_Zn_to_its_10_nearest_Si_Å": [2.625, 2.637, 2.649]}, "(+2/+1)_above_the_valence_band_eV": [0.308, 0.31, 0.31], "(+1/0)_above_the_valence_band_eV": [0.701, 0.708, 0.714]}, "biaxial_strain_on_(0 0 1)": {"strain_%": [-2.0, -1.0, 0.0, 1.0, 2.0], "stress_GPa": [-3.92, -1.9, 0.0, 1.8, 3.49], "volume_change_per_unit_strain": 1.26, "band_gap_eV": [0.89, 1.015, 1.136, 0.965, 0.799], "rise_of_the_valence_top_beyond_its_mean_slope_meV": [97, 46, 0, 86, 169], "what_spin–orbit_coupling_would_add_to_that_rise_meV": [0, 0, 0, -14, -16], "charge_+2": {"change_in_formation_energy_meV": [363, 177, 0, 86, 165], "the_same_at_the_conduction_band_meV": [-129, -65, 0, -256, -509], "mean_distance_from_Zn_to_its_4_nearest_Si_Å": [2.453, 2.46, 2.468, 2.475, 2.483]}, "charge_+1": {"change_in_formation_energy_meV": [251, 126, 0, -3, -16], "the_same_at_the_conduction_band_meV": [5, 5, 0, -174, -353], "mean_distance_from_Zn_to_its_10_nearest_Si_Å": [2.622, 2.632, 2.643, 2.653, 2.664]}, "charge_0": {"change_in_formation_energy_meV": [120, 69, 0, -90, -202], "mean_distance_from_Zn_to_its_10_nearest_Si_Å": [2.617, 2.627, 2.637, 2.647, 2.658]}, "(+2/+1)_above_the_valence_band_eV": [0.198, 0.259, 0.31, 0.221, 0.128], "(+1/0)_above_the_valence_band_eV": [0.577, 0.651, 0.708, 0.621, 0.522]}, "uniaxial_stress_along_[1 1 0]": {"strain_%": [-1.0, 0.0, 1.0], "stress_GPa": [-1.76, 0.0, 1.7], "volume_change_per_unit_strain": 0.59, "band_gap_eV": [1.027, 1.136, 1.048], "rise_of_the_valence_top_beyond_its_mean_slope_meV": [74, 0, 40], "what_spin–orbit_coupling_would_add_to_that_rise_meV": [-13, 0, -5], "charge_+2": {"change_in_formation_energy_meV": [187, 0, 39], "the_same_at_the_conduction_band_meV": [-31, 0, -137], "mean_distance_from_Zn_to_its_4_nearest_Si_Å": [2.464, 2.468, 2.471]}, "charge_+1": {"change_in_formation_energy_meV": [111, 0, -3], "the_same_at_the_conduction_band_meV": [2, 0, -91], "mean_distance_from_Zn_to_its_10_nearest_Si_Å": [2.638, 2.643, 2.648]}, "charge_0": {"change_in_formation_energy_meV": [30, 0, -45], "mean_distance_from_Zn_to_its_10_nearest_Si_Å": [2.632, 2.637, 2.642]}, "(+2/+1)_above_the_valence_band_eV": [0.233, 0.31, 0.268], "(+1/0)_above_the_valence_band_eV": [0.628, 0.708, 0.666]}}, "run_times": ["HSE06 relaxation and search for lower states of the perfect supercell, in the DFT code (256 atoms): 30 s on one H200.", "HSE06 relaxation and search for lower states, in the DFT code, 3 runs (257 atoms): 39 to 41 s each on one H200.", "HSE06 relaxations and searches for lower states under strain of the perfect supercell, in the DFT code, 2 runs (256 atoms): 59 to 105 s each on one H100.", "HSE06 relaxations and searches for lower states under strain of the perfect supercell, in the DFT code (256 atoms): 61 s on one H200.", "HSE06 relaxations and searches for lower states under strain, in the DFT code, 3 runs (257 atoms): 236 to 242 s each on one H200.", "DD-r²SCAN relaxation and search for lower states of the perfect supercell, in the DFT code (256 atoms): 47 s on one H200.", "DD-r²SCAN relaxation and search for lower states, in the DFT code, 3 runs (257 atoms): 44 to 54 s each on one H200.", "r²SCAN relaxation and search for lower states of the perfect supercell, in the DFT code (256 atoms): 158 s on 16 vCPUs (AMD EPYC).", "r²SCAN relaxation and search for lower states, in the DFT code, 3 runs (257 atoms): 177 to 261 s each on 16 vCPUs (AMD EPYC)."]}